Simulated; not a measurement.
{"film": "amorphous In–Ga–Zn oxide (In:Ga:Zn = 3:1:1)", "defect": "one F in place of an O", "series": "F atoms in place of O in amorphous In–Ga–Zn oxide (In:Ga:Zn = 3:1:1), from site to site", "method": "Plane-wave PAW DFT in our DFT code, at the one k-point (¼, ¼, ¼) and at the film's own fixed lattice. r²SCAN found the structures, with the middle of a smooth cutoff at 330 eV in the searches and then at 540 eV. HSE06, DD-PBE0 and HISS are single points at those structures, at 510 eV. DD-PBE0 has 1/ε∞ = 0.26 of exact exchange, by the film's calculated ε∞, and HISS is a double range-separated hybrid. An even number of electrons was relaxed without spin, and then tested for a lower magnetic state in r²SCAN, but not in the hybrids. \"HSE06, relaxed\" is no single point, but has each structure converged again in HSE06. At each charge DFT relaxed starting structures about the site. Where a first round of those gave a form of the wanted sort, with an even number of electrons, a learned potential proposed more. The lowest form of that sort was taken, which needn't be the lowest in the cell. Where hops were searched, it then settled, step by step, into any lower minimum that it reaches with its charge kept, either over less than 0.2 eV or, if that minimum is no hop away, by a way no higher than its lowest hop. The film wasn't annealed about it. At +1 it's the ion F⁻ at the chosen O's site, or within 2.5 Å of it. At −1, r²SCAN searched for a form that traps two further electrons on metals, of which one lies within 4.2 Å of that site or of the ion. Where there is none, or the level (+1/−1) lies over the conduction edge, it's a shallow donor as far as this search shows, and any such trap is at most metastable. Its starts had the ion at or beside its site, so that form and level are for an ion that has had no time to diffuse away. Parting into a neutral vacancy and a distant ion is often lower, and is estimated apart, where both were calculated. That adds the vacancy's formation energy to that of the added ion that is its cell's lowest in r²SCAN, with no interaction or barrier. Charge 0 wasn't searched, since all three traps of one electron that we tested gave it to the band in a larger cell. A hop moves the defect by over 1.5 Å, or changes which anions are bonded to each other. It keeps its charge all the way, and in r²SCAN has a barrier back of at least 0.15 eV. Ways on which the charge leaves for a band weren't aimed at, and don't count. A move of under 2.5 Å counts only if the ion both loses a metal and gains one. Changing places with an O was hardly searched. A hop may only cross the void that it's in, and leaving that can take several times as much, so the lowest doesn't show how mobile it is. Its hops were aimed at places between the film's atoms. Most leave its own site vacant, though an O may move in. Those by way of a second vacancy, which may be far lower, weren't searched. A hop's barrier is r²SCAN's highest saddle over the start, with no zero-point energy or correction for images. Where it has several, those within 0.1 eV of that one were tested too, and some lower ones, as where its prefactor is large. Its rate adds the waiting time over any of them that lengthens the wait by a quarter or more in some method. An untested one may still be the slowest. A rate is along that one way, and counts no time in any minimum but the start. A hop's end may fall further. A single hop may be undone, so these aren't the activation energies of diffusion. Climbing-image nudged elastic bands (NEBs) ran towards the likeliest neighbouring minima. A saddle was sought at each hump, and any that converged was relaxed down both sides, until saddles, or NEBs with no hump, joined the two ends, or a few rounds had run. The lowest hops found are given, with each sort of end in turn. Rates are from harmonic transition-state theory with quantum modes and no thermal expansion, times Skodje and Truhlar's tunnelling factor for a parabolic barrier. A prefactor is one saddle's rate divided by exp(−barrier/kT), so it includes the zero-point energy, which the barrier leaves out. Every method's rate has r²SCAN's prefactor, in which any other mode within 15 cm⁻¹ of zero counts as 15. The modes are the whole cell's, at the lower cutoff. Structures and charges are r²SCAN's. A way that was still unjoined after a few rounds of NEBs was dropped, unless those put it under every joined hop, in which case more were run. In, Ga and Zn count as bonded to O, F or N within 2.65, 2.35 and 2.5 Å, and to Cl within 0.35 more. Two anions are bonded within 2.1 Å, or 2.3 with Cl. A metal's count of O leaves out an added O₂. Its bond to O is broken or made if it passes that length by 0.15 Å on both sides.", "film's_making": "The film is modelled by 8 cubic, periodic and stoichiometric cells of 168 atoms, with no surface and no hydrogen of their own. A learned potential cooled each from a melt, at 10 K/ps from 1,900 to 700 K, at no pressure. r²SCAN relaxed the cells to zero pressure, though a cube keeps a shear stress of about 1 GPa, and aged them: it put a vacancy (neutral, and +2) or a proton at each O, or a hydride beside each metal atom, relaxed, undid that and relaxed again, and kept any form that was over 0.04 eV lower with no O–O or metal–metal bond. A wider search can still find lower ones. A sputtered or ALD film isn't made so, and its structure may differ.", "known_errors": "At 14 sites of seven such defects in two compositions, r²SCAN's search was repeated with about twice the starts and paths. Two, of F and Cl in an O's place, found lower starts and hadn't ended. Of the others' 14 lowest barriers, eight stayed within 0.05 eV, and six fell, by 3 to 23%, so a lower hop is often missed. Converged again in cells four times as large, in r²SCAN at the lower cutoff, 13 barriers moved by 0.06 eV (root mean square; 4% of their mean), and one of them by about 20%. Another, which moves 26 atoms, didn't converge there. At the same structures, 94 r²SCAN barriers, none of them O₂'s, differed in VASP by 0.05 eV (root mean square; 4% of their mean), and the oxide ion's by 9%. Against the RPA at the same structures, 131 barriers of F, Cl, N₂ and the oxide ion differed by 8% in r²SCAN, 4% in HSE06, 5% in DD-PBE0 and 14% in HISS (root mean squares, over their mean of 1.3 eV). These defects' prefactors weren't tested, and nor was the harmonic approximation.", "lab_check": "We know of no measured barrier or rate that is surely this defect's, so these values are unchecked.", "cell": {"atoms": "In42 Ga14 Zn14 O98", "side_Å": 12.91, "film's_density_g/cm³": 6.27}, "site": "cell 7, site 151 (In4), an O that was chosen at random, apart from its cell's others", "charges": [{"charge": "+1", "start": {"it_is": "a fluoride ion", "its_anions": [{"atom": "F", "its_metals_(and_how_many_O_each_has)": "In at 2.25 Å (4 O), In at 2.26 Å (4 O), In at 2.29 Å (5 O), In at 2.50 Å (5 O)", "Bader_charge_e": -0.81}]}, "search": "36 relaxations at neighbouring places, 25 NEBs and 24 saddles, some of which may be the same", "hops": [{"hop": "F moves to another place", "its_move_Å": 2.51, "its_metals": {"kept": "In2", "lost": "In2", "gained": "none"}, "from_its_site_at_the_start_and_the_end_Å": [0.3, 2.4], "an_O_ends_within_1_Å_of_where_it_was": true, "saddles_on_the_way": 2, "film's_change": {"furthest_move": "F by 2.51 Å", "move_over_0.5_Å": "1 F, 3 O, 1 In and 1 Zn", "bonds_broken": "5 In–O, 1 Ga–O and 1 Zn–O", "bonds_made": "4 In–O and 1 Zn–O"}, "saddle": {"its_unstable_mode_moves_most": "O", "its_anions": [{"atom": "F", "its_metals_(and_how_many_O_each_has)": "In at 2.14 Å (5 O), In at 2.21 Å (5 O)", "Bader_charge_e": -0.79}], "moving_O's_metals": "In at 1.99 Å (4 O), In at 2.14 Å (5 O), In at 2.22 Å (6 O)", "atoms_within_3.5_Å_of_the_moving_O_xyz": "O 0.00 0.00 0.00; In 0.08 0.38 -1.95; In -0.90 -1.67 1.00; In 1.50 0.35 1.59; O 0.83 -1.49 2.07; F -1.90 -0.01 2.07; O 0.09 1.95 2.13; O -2.58 -1.65 -0.21; O 2.47 1.82 0.34; O 0.29 -1.53 -2.70; In -1.95 2.04 1.47; O -1.94 0.99 -2.45; O -0.86 3.20 -0.13; In -3.22 0.09 -0.96; O 0.88 2.16 -2.51; O 0.03 -3.44 -0.01", "imaginary_wavenumber_cm⁻¹": 52}, "end": {"it_is": "a fluoride ion", "its_anions": [{"atom": "F", "its_metals_(and_how_many_O_each_has)": "In at 2.20 Å (6 O), In at 2.23 Å (5 O)", "Bader_charge_e": -0.8}]}, "end_over_the_start_eV": {"r²SCAN": 0.39, "HSE06": 0.55, "DD-PBE0": 0.57, "HISS": 0.73}, "barrier_eV": {"r²SCAN": 0.8, "HSE06": 0.76, "DD-PBE0": 0.77, "HISS": 0.76, "HSE06, relaxed": 0.74}, "barrier's_range_across_methods": {"eV": 0.06, "percent_of_their_mean": 8}, "zero-point_change_eV": -0.01, "rates": {"100 °C": {"prefactor_THz": 42.0, "log10_of_the_rate_per_second": {"r²SCAN": 2.8, "HSE06": 3.3, "DD-PBE0": 3.3, "HISS": 3.4, "HSE06, relaxed": 3.6}, "range_in_decades": 0.8}, "250 °C": {"prefactor_THz": 45.0, "log10_of_the_rate_per_second": {"r²SCAN": 5.9, "HSE06": 6.3, "DD-PBE0": 6.3, "HISS": 6.4, "HSE06, relaxed": 6.5}, "range_in_decades": 0.6}, "400 °C": {"prefactor_THz": 47.0, "log10_of_the_rate_per_second": {"r²SCAN": 7.6, "HSE06": 8.0, "DD-PBE0": 7.9, "HISS": 8.0, "HSE06, relaxed": 8.1}, "range_in_decades": 0.4}}, "notes": ["At the end, relaxing in HSE06 led to another structure, with a move of 0.8 Å, so that has no value.", "In HISS there is little or no barrier back, so the end wouldn't last."]}], "barriers_of_the_other_hops_that_were_found,_in_r²SCAN_at_the_lower_cutoff_eV": [0.9, 1.51, 1.54, 1.91], "notes": ["While its hops were searched, it settled 0.06 eV under the first search's lowest form, in r²SCAN, and they start from there.", "r²SCAN's search also met a minimum 0.49 eV under the start, with the defect 3.1 Å away and 2 of the atoms moved by over 0.5 Å."]}], "note_on_the_runs": "A run of rough relaxations has up to four, with the time of all and the steps of the longest.", "run_times": ["rough r²SCAN relaxations of a search, in our DFT code, 10 runs (168 atoms): 397 to 1,455 s each on 4 vCPUs (AMD EPYC, Intel Xeon).", "rough r²SCAN bands, with their saddles and descents, in our DFT code, 25 runs (168 atoms): 345 to 9,047 s each on 4 vCPUs (AMD EPYC, Intel Xeon).", "r²SCAN saddle search and single point, in our DFT code (168 atoms): 557 s on 8 vCPUs (Intel Xeon).", "single points in HSE06, DD-PBE0, HISS, with the search for lower states, in our DFT code, 2 runs (168 atoms): 45 to 60 s each on one H100.", "HSE06 saddle search and single point, in our DFT code (168 atoms): 48 s on one H100.", "r²SCAN relaxation and single point, in our DFT code (168 atoms): 291 s on 8 vCPUs (AMD EPYC).", "HSE06 relaxation and single point, in our DFT code (168 atoms): 29 s on one H100.", "the whole cell's rough r²SCAN force constants, by finite differences, in our DFT code, 2 runs (168 atoms): 224 to 290 s each on one H100."]}